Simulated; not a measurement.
{"material": "P4₁2₁2 Ti₅Si₄(001) on Fm-3m CaO(100)", "family": "metals on semiconductors and insulators", "design": {"substrate": "CaO", "film": "Ti5Si4", "fit": 1}, "method": "One abrupt interface between two stoichiometric slabs in vacuum, at 0 K, with the film strained to the substrate. Indices are on the axes of each space group's standard setting. Each crystal was relaxed beforehand in r²SCAN+rVV10 in VASP. The learned potential PET-MAD ranked its faces and endings, and with D3 chose the arrangement, and but for magnetic metals and some other magnets set the film's thinning and inner displacements and each slab's far face, which DFT holds as they are. r²SCAN+rVV10 in our DFT code (PAW, 480 eV, dipole correction) relaxed up to 6 Å on each side of the interface, and the same atoms of each slab alone, for up to three pairs of endings. The values are those of the pair with the highest work of separation less the cost of its two cuts, which is the potential's less what the bare slabs gain in DFT. Band edges are those of the unstrained bulk crystals in HSE06, plus any spin–orbit shift from r²SCAN in VASP, lined up by the atoms' potentials in each slab's middle, and followed to the interface along any field there.", "check_against_measurements": {"summary": "The barriers were compared with published measurements on 249 pairs, whatever face was measured and with a pair's two barriers related by its measured gap, and were 0.45 eV off for electrons and 0.53 for holes (root mean square), with the largest misses on wide gaps. Their differences between two substrates under one metal beat predicting none, though for electrons only narrowly without the gaps of over 5 eV, but those between two metals on one substrate didn't: they were 0.44 eV off against 0.38, though 70% of those measured at 0.2 eV or more had the right sign. The works were compared with those of 62 pairs, mostly from liquid drops on ceramics or glass and then raised by 28% (the median by which the solid metals' calculated surface energies exceed their liquids' measured surface tensions), and were 0.76 J/m² too high on average, most of all on nitrides, SiC and diamond, and their differences were worse than predicting none (1.04 against 0.54 J/m²). The dipole is unchecked. Where two metals' barriers were calculated to differ by 0.65 eV or more, the measured difference was typically a third of that, so a ranking of metals is the calculation's, and may not hold in real contacts. The 25 electron barriers that were calculated at 0.6 eV or less, with 1.5 eV or more for holes, were 0.5 eV too low on average. About a fifth of the library was added after this comparison: most of its magnets, ordered alloys and semimetals, every crystal of over 24 atoms, and those with Pr, Nd or a noble gas. Eleven electron barriers with those metals, seven of them Cr's, were then 0.77 eV off, or 0.43 without Cr on BN, which was 2.2 eV too low. Three more were stopped unfinished.", "properties": {"electron barrier": {"bar": "missed, with an error in a change of substrate of 0.63 eV, against a bar of 0.40 and 1.31 for predicting no change", "least_change_taken_as_resolved": "0.65 eV"}, "hole barrier": {"bar": "missed, with an error in a change of substrate of 0.80 eV, against a bar of 0.40 and 1.71 for predicting no change", "least_change_taken_as_resolved": "0.8 eV"}}, "failed": {"a barrier's change between two metals on one substrate": "an error of 0.44 eV, against a bar of 0.40 and 0.38 for predicting no change", "work of separation": "an error in a change of 1.04 J/m², against a bar of 0.45 and 0.54 for predicting no change"}}, "known_limit": "Against measurements of liquid metals on crystals with a gap, this method's works of separation did worse than predicting no change. They are those of ideal, clean faces, and can be many times the measured ones, above all on diamond, SiC and nitrides. Our DFT code often warns that a k-mesh, which is shifted off Γ, lacks the crystal's symmetry. For 107 bulk crystals with that warning, the HSE06 gaps were within 0.1 eV of VASP's. Its effect on the slabs is untested.", "warnings": ["Only those faces of Ti₅Si₄ that have small cells were tried, so it may have one of lower energy.", "Nothing tests how far the two crystals would react in time, or whether this interface could be grown. Other faces, endings or oxygen contents can give very different values."], "substrate": {"formula": "CaO", "space_group": "Fm-3m", "lattice_lengths_A": [4.793, 4.793, 4.793], "face": "(100)", "cells_in_the_ending": 1, "outer_planes_before_relaxing": "CaO, CaO at 2.4 Å", "on_the_relaxed_bare_face": "each element's outermost atom lies at a depth of 0.0 Å for Ca and 0.0 Å for O", "hse06_gap_eV": 5.31, "r2scan_rvv10_gap_without_spin_orbit_coupling_eV": 4.16, "spin_orbit_coupling_included": false, "bare_ionisation_energy_eV": 5.2, "bare_electron_affinity_eV": -0.12}, "film": {"formula": "Ti5Si4", "space_group": "P4_12_12", "lattice_lengths_A": [6.679, 6.679, 12.144], "face": "(001)", "cells_in_the_ending": 1, "outer_planes_before_relaxing": "Ti, Ti at 0.4 Å, Si₂ at 0.9 Å, Ti₂ at 1.5 Å", "on_the_relaxed_bare_face": "each element's outermost atom lies at a depth of 0.0 Å for Ti and 0.4 Å for Si", "note": "The lattice lengths are the unstrained crystal's, and the bare levels the strained film's.", "bare_work_function_eV": 3.64}, "fit": "1 cell of Ti₅Si₄(001) on 4 of CaO(100), with [010] along [011], in 45.9 Å² and 100 atoms; the film is strained by +1.5% and +1.5% in the plane and −0.6% along its normal", "values": {"electron_barrier_eV": 1.65, "hole_barrier_eV": 3.66, "work_of_separation_J_per_m2": 1.39, "shortest_distance_across_A": 1.99, "interface_dipole_eV": 2.1}, "standard_errors": {"work_of_separation_J_per_m2": 0.02, "electron_barrier_eV": 0.23, "hole_barrier_eV": 0.23, "interface_dipole_eV": 0.61, "shortest_distance_across_A": 0.02}, "definitions": {"electron_barrier_eV": "The substrate's conduction edge less the Fermi level.", "hole_barrier_eV": "The Fermi level less the substrate's valence edge.", "work_of_separation_J_per_m2": "The energy to part the interface into two relaxed slabs, with the film still strained.", "shortest_distance_across_A": "The shortest distance between an atom of the substrate and one of the film.", "interface_dipole_eV": "How far joining raises the film's levels against the substrate's, from where a common vacuum level puts them.", "standard_errors": "Rough allowances for tied endings, a field in a slab, charge in r²SCAN's bands or a semimetal's gap on the k-mesh. They aren't statistical, and leave out the method's own error."}, "search": ["the learned potential PET-MAD, with D3's dispersion, relaxed 30 placings of 3 pairs of endings, and has a work of separation of 1.56 J/m² for this one", "CaO ends, before relaxing and in one cell of its face, in CaO, CaO at 2.4 Å", "Ti₅Si₄ ends, before relaxing and in one cell of its face, in Ti, Ti at 0.4 Å, Si₂ at 0.9 Å, Ti₂ at 1.5 Å", "Ti₅Si₄ is chiral, and the search may have laid it in either hand"], "other_endings": ["in the same DFT with Ti₅Si₄ ending in Ti, Si₂ at 0.5 Å, Ti₂ at 1.1 Å, Si₂ at 1.8 Å, which ranks 0.04 J/m² behind: electron barrier 1.19 eV, hole barrier 4.12 eV, dipole +3.33 eV and work of separation 1.36 J/m², with a bare work function of 4.41 eV for Ti₅Si₄ and Ti–O nearest across (its joined cell's furthest atom, of Si, moved 0.87 Å)", "in the same DFT with Ti₅Si₄ ending in Si, Ti at 0.4 Å, Ti at 0.8 Å, Ti at 1.2 Å (the cut goes through a plane of Si₂, and leaves it partly filled, with Si), which ranks 0.40 J/m² behind: electron barrier 0.70 eV, hole barrier 4.61 eV, dipole +3.44 eV and work of separation 1.13 J/m², with a bare work function of 4.03 eV for Ti₅Si₄ and Si–O nearest across (its joined cell's furthest atom, of O, moved 0.49 Å; less sure, for a field in a slab)", "another pair of endings ties with the first, in this ranking or in the potential's alone, so its values could have come first"], "bonding": "shortest distance across 1.99 Å (Ti–O, the film's atom first); contacts within 1.17 times their covalent radii and 0.7 Å of both atoms' shortest: Ti–O 4.4 per nm² at 1.99–2.02 Å, Si–Ca 4.4 per nm² at 2.89–3.06 Å, Ti–Ca 2.2 per nm² at 3.91 Å", "structure": {"cell_A": [[6.778, 0.0, 0.0], [0.0, 6.778, 0.0], [0.0, 0.0, 43.2]], "symbols": "Ca O Ca O Ca O Ca O Ca O Ca O Ca O Ca O Ca O Ca O Ca O Ca O Ca O Ca O Ca O Ca O Ca O Ca O Ca O Ca O Ca O Ca O Ca O Ca O Ca O Ca O Ca O Ca O Ca O Ca O Ca O Ca O Ti Si Si Ti Ti Si Si Ti Ti Ti Si Si Ti Ti Si Si Ti Ti Ti Si Si Ti Ti Si Si Ti Ti Ti Si Si Ti Ti Si Si Ti Ti", "substrate_atoms": 64, "positions_from_the_learned_potential_A": [[1.7, 1.69, 6.54], [6.78, 6.78, 6.57], [0.0, 6.78, 8.91], [1.69, 1.69, 8.92], [1.69, 1.69, 11.3], [0.0, 6.78, 11.3], [0.0, 6.78, 13.7], [1.69, 1.69, 13.7], [1.69, 1.69, 16.09], [0.0, 6.78, 16.09], [0.0, 6.78, 18.49], [1.69, 1.69, 18.49], [1.66, 1.73, 20.88], [0.02, 6.78, 20.92], [0.04, 6.78, 23.33], [1.68, 1.76, 23.13], [1.7, 5.08, 6.54], [6.78, 3.39, 6.57], [0.0, 3.39, 8.91], [1.69, 5.08, 8.92], [1.69, 5.08, 11.3], [0.0, 3.39, 11.3], [0.0, 3.39, 13.7], [1.69, 5.08, 13.7], [1.69, 5.08, 16.09], [0.0, 3.39, 16.09], [0.0, 3.39, 18.49], [1.69, 5.08, 18.49], [1.67, 5.06, 20.79], [0.0, 3.4, 20.88], [6.75, 3.4, 23.74], [1.76, 5.16, 23.8], [5.08, 1.69, 6.54], [3.39, 6.78, 6.57], [3.39, 6.78, 8.91], [5.08, 1.69, 8.92], [5.08, 1.69, 11.3], [3.39, -0.0, 11.3], [3.39, -0.0, 13.7], [5.08, 1.69, 13.7], [5.08, 1.69, 16.09], [3.39, -0.0, 16.09], [3.39, -0.0, 18.49], [5.08, 1.69, 18.49], [5.11, 1.71, 20.87], [3.37, 6.76, 20.89], [3.36, 6.72, 23.14], [5.01, 1.6, 23.48], [5.08, 5.08, 6.54], [3.39, 3.39, 6.57], [3.39, 3.39, 8.91], [5.08, 5.08, 8.92], [5.08, 5.08, 11.3], [3.39, 3.39, 11.3], [3.39, 3.39, 13.7], [5.08, 5.08, 13.7], [5.08, 5.08, 16.09], [3.39, 3.39, 16.09], [3.39, 3.39, 18.49], [5.08, 5.08, 18.49], [5.13, 5.06, 20.88], [3.38, 3.41, 20.91], [3.35, 3.41, 23.28], [5.16, 5.09, 23.13], [6.46, 3.24, 36.56], [1.56, 1.39, 36.66], [4.64, 5.07, 36.25], [6.5, 6.66, 35.84], [3.08, 3.2, 35.77], [1.15, 4.64, 35.13], [5.08, 1.79, 35.06], [3.1, 6.64, 34.78], [0.88, 2.06, 34.26], [5.51, 4.21, 33.83], [0.72, 6.32, 33.51], [3.44, 2.24, 33.37], [2.04, 4.21, 32.78], [5.47, 0.82, 32.73], [4.04, 5.65, 32.22], [0.03, 2.9, 32.01], [2.04, 0.89, 31.65], [6.61, 5.43, 31.27], [4.41, 3.25, 30.88], [2.37, 5.25, 30.51], [6.42, 1.21, 30.33], [4.44, 6.59, 29.81], [1.06, 3.24, 29.71], [3.03, 1.83, 29.17], [5.75, 4.59, 29.0], [1.06, 6.56, 28.69], [3.22, 4.4, 28.27], [5.45, 2.15, 27.9], [3.48, 0.17, 27.44], [0.68, 4.17, 27.34], [2.08, 2.16, 26.74], [5.4, 5.56, 26.65], [0.18, 0.65, 26.28], [4.05, 3.55, 26.07], [2.06, 5.53, 25.76], [4.66, 1.28, 25.38]], "relaxed_positions_A": [[1.7, 1.69, 6.54], [6.78, 6.78, 6.57], [0.0, 6.78, 8.91], [1.69, 1.69, 8.92], [1.69, 1.69, 11.3], [0.0, 6.78, 11.3], [0.0, 6.78, 13.7], [1.69, 1.69, 13.7], [1.69, 1.69, 16.09], [0.0, 6.78, 16.09], [0.0, 6.78, 18.49], [1.69, 1.69, 18.49], [1.66, 1.72, 20.89], [0.01, 6.77, 20.9], [0.03, 6.78, 23.35], [1.64, 1.78, 23.12], [1.7, 5.08, 6.54], [6.78, 3.39, 6.57], [0.0, 3.39, 8.91], [1.69, 5.08, 8.92], [1.69, 5.08, 11.3], [0.0, 3.39, 11.3], [0.0, 3.39, 13.7], [1.69, 5.08, 13.7], [1.69, 5.08, 16.09], [0.0, 3.39, 16.09], [0.0, 3.39, 18.49], [1.69, 5.08, 18.49], [1.66, 5.05, 20.81], [0.0, 3.39, 20.81], [6.74, 3.4, 23.8], [1.75, 5.17, 23.84], [5.08, 1.69, 6.54], [3.39, 6.78, 6.57], [3.39, 6.78, 8.91], [5.08, 1.69, 8.92], [5.08, 1.69, 11.3], [3.39, 0.0, 11.3], [3.39, 0.0, 13.7], [5.08, 1.69, 13.7], [5.08, 1.69, 16.09], [3.39, 0.0, 16.09], [3.39, 0.0, 18.49], [5.08, 1.69, 18.49], [5.11, 1.72, 20.89], [3.37, 6.76, 20.89], [3.38, 6.71, 23.17], [4.99, 1.59, 23.51], [5.08, 5.08, 6.54], [3.39, 3.39, 6.57], [3.39, 3.39, 8.91], [5.08, 5.08, 8.92], [5.08, 5.08, 11.3], [3.39, 3.39, 11.3], [3.39, 3.39, 13.7], [5.08, 5.08, 13.7], [5.08, 5.08, 16.09], [3.39, 3.39, 16.09], [3.39, 3.39, 18.49], [5.08, 5.08, 18.49], [5.12, 5.05, 20.88], [3.38, 3.4, 20.9], [3.35, 3.39, 23.3], [5.18, 5.05, 23.09], [6.48, 3.26, 36.65], [1.59, 1.41, 36.76], [4.67, 5.09, 36.35], [6.52, 6.68, 35.94], [3.11, 3.22, 35.87], [1.17, 4.66, 35.23], [5.11, 1.81, 35.16], [3.12, 6.66, 34.88], [0.91, 2.08, 34.36], [5.53, 4.23, 33.93], [0.75, 6.34, 33.61], [3.46, 2.26, 33.47], [2.06, 4.23, 32.88], [5.5, 0.85, 32.83], [4.07, 5.67, 32.32], [0.05, 2.92, 32.11], [2.06, 0.91, 31.75], [6.63, 5.45, 31.37], [4.44, 3.27, 30.98], [2.39, 5.28, 30.61], [6.44, 1.23, 30.41], [4.46, 6.61, 29.9], [1.08, 3.26, 29.8], [3.06, 1.85, 29.27], [5.77, 4.61, 29.1], [1.09, 6.59, 28.77], [3.23, 4.43, 28.37], [5.48, 2.18, 27.95], [3.48, 0.21, 27.52], [0.7, 4.22, 27.43], [2.08, 2.2, 26.86], [5.39, 5.58, 26.78], [0.21, 0.65, 26.34], [4.03, 3.6, 26.11], [2.11, 5.53, 25.8], [4.66, 1.29, 25.45]], "largest_force_eV_per_A": 0.068}, "run_times": ["structure search with the learned potential PET-MAD and D3 (100 atoms): 132 s on 16 vCPUs (Intel Xeon).", "r²SCAN+rVV10 potentials and edges of a bulk crystal in our DFT code (2 atoms): 4 s on 16 vCPUs (AMD EPYC).", "HSE06 band edges of a bulk crystal in our DFT code (2 atoms): 9 s on 16 vCPUs (AMD EPYC).", "r²SCAN+rVV10 relaxation of a slab in our DFT code, 2 runs (100 atoms): 1,197 to 1,426 s each on 16 vCPUs (AMD EPYC, Intel Xeon).", "r²SCAN+rVV10 single point of a slab in our DFT code, 6 runs (36 to 100 atoms): 26 to 437 s each on 16 vCPUs (AMD EPYC, Intel Xeon).", "r²SCAN+rVV10 relaxation of a slab in our DFT code, 4 runs (36 to 64 atoms): 48 to 56 s each on 16 vCPUs (AMD EPYC).", "r²SCAN+rVV10 relaxation of a slab in our DFT code (100 atoms): 1,721 s on 16 vCPUs (AMD EPYC).", "r²SCAN+rVV10 single point of a slab in our DFT code (100 atoms): 986 s on 16 vCPUs (AMD EPYC)."]}